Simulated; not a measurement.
{"formula": "Ba3Cu2F12", "space_group": "Pnnm", "property": "effective masses", "method": {"name": "r²SCAN without spin–orbit coupling or phonons, as the bare bands' conductivity masses, averaged over each edge's carriers at 300 K", "program": "The DFT code and BoltzTraP2 26.3.1"}, "notes": ["A carrier's mass is the harmonic mean over directions.", "The distance to the next band is the least at one k-point, among the states within 0.1 eV of the edge.", "The moments are held in their order, which a real crystal may have lost at 300 K. Another order, even of nearly the same energy, can halve or double a heavy mass.", "Values are capped at 50 mₑ. A heavier mass is only rough, and the interpolation's noise can make it far too light.", "Coordinates of k are in the reciprocal axes of the conventional cell.", "The remaining notes are on the crystal's structure and ground state.", "r²SCAN can choose the wrong magnetic order, or give one to a crystal that really has none."], "caution": "Some of these results are doubtful; see the notes after them.", "values": {"electron_mass_mₑ": "over 50", "electron_masses_by_direction_mₑ": {"along c": "over 50", "along a": "over 50", "along b": "over 50"}, "electron_density_of_states_mass_mₑ": 21, "effective_density_of_conduction_states_at_300_K_per_cm3": 2.4e+21, "conduction_bottom_at": "zone-boundary point k = (0.5, 0, 0.5)", "distance_to_the_next_conduction_band_of_its_spin_eV": 0.0, "hole_mass_mₑ": "over 50", "hole_masses_by_direction_mₑ": {"along b": 20, "along a": "over 50", "along c": "over 50"}, "hole_density_of_states_mass_mₑ": 20, "effective_density_of_valence_states_at_300_K_per_cm3": 2.3e+21, "valence_top_at": "Γ", "distance_to_the_next_valence_band_of_its_spin_eV": 0.0}, "structure": {"cell": {"a": 9.912, "b": 10.283, "c": 9.595}, "sites": [["Ba", "4e", 0, 0, 0.2458], ["Ba", "4g", 0.1573, 0.3562, 0], ["Ba", "4g", 0.2907, 0.7739, 0], ["Cu", "8h", 0.1478, 0.6015, 0.3129], ["F", "4f", 0, 0.5, 0.3695], ["F", "4g", 0.0385, 0.8594, 0], ["F", "4g", 0.283, 0.0894, 0], ["F", "4g", 0.3558, 0.5293, 0], ["F", "8h", 0.0595, 0.7563, 0.3556], ["F", "8h", 0.0904, 0.6073, 0.1297], ["F", "8h", 0.1925, 0.1903, 0.2284], ["F", "8h", 0.2355, 0.4424, 0.2751]], "relaxed_in": "r²SCAN", "starting_structure": "a guess, made by putting other elements into another crystal's structure, and relaxing or resizing it with learned potentials"}, "ground_state": {"method": "r²SCAN", "program": "dft", "energy_above_hull_meV_per_atom": 0, "magnetic_order": "antiferromagnetic"}, "notes_on_the_results": {"notes": ["Electrons, whose edge lies at the zone-boundary point k = (0.5, 0, 0.5): 61 mₑ along c, 690 along a and 750 along b, with a harmonic mean of 160. Their density-of-states mass, with all bands and valleys, is 21.2 mₑ. At the edge's own wavevector, the next band of its spin lies 0.02 eV higher. Among the states within 0.1 eV of the edge, that vertical distance falls to zero.", "The valence band comes within 0.02 eV of its top at the zone-boundary point k = (0.5, 0, 0.5) too.", "Holes, whose edge lies at Γ: 19.5 mₑ along b, 880 along a and over 22000 along c, with a harmonic mean of 57. Their band comes within 0.02 eV of that edge at the zone-boundary point k = (0.5, 0, 0.5), where the gap counts as direct. Their density-of-states mass, with all bands and valleys, is 20.1 mₑ. Two bands of one spin meet at the edge, to within 5 meV.", "The gap of these bands, 1.49 eV, is well under HSE06's, 3.16, but HSE06 can overstate the gaps of such compounds, so either may be the nearer.", "The remaining notes are on the crystal's structure and ground state.", "Without a U, the gap in r²SCAN of a compound with moments on an open d shell can be several times too narrow."], "on_the_method": {"known_error": "We have no test on magnets or on bands as narrow as its electrons' and holes', whose masses depend strongly on the functional, and whose real carriers often hop as small polarons."}}, "run_times": {"this_property": ["r²SCAN single point with band energies, 9 runs (68 atoms, 54 k-points, spin-polarised): from 78 s (bands at 20 k-points) to 9.0 min (bands at 104 k-points) on 16 vCPUs, summing to 40 min.", "BoltzTraP2, band interpolation and Boltzmann transport (68 atoms, 48 bands, 77 irreducible k-points): 7 s on 4 vCPUs (AMD EPYC).", "Together these used 11 vCPU-hours."]}}